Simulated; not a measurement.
{"reaction": "VOCl3 + SiH4 → VH(SiH3O)Cl3", "what": "Addition in the gas: the Si–H bond of SiH4 adds across V=O, with H going to V.", "about": "One reaction of two uncharged molecules in the gas. The first is a precursor for atomic layer or chemical vapour deposition, a fragment of one or the product of its earlier exchanges, and the other a co-reactant, etchant, by-product or radical that it may meet. Such reactions run where doses overlap, and are only analogues of those on a surface. The reaction was listed by rule, so the same pair may react faster in another way, and its molecules may never have been made. Each is taken as a monomer, though some, such as BH3 and many of Al's, dimerise. Formulas show which atoms are joined, and no multiple bonds.", "method": {"program": "PySCF 2.15.1, in Gaussian basis sets with density fitting. Elements beyond Kr have scalar-relativistic core potentials, and lighter ones no relativity.", "search": "The learned potential OrbMol-v2 searched each molecule's shapes, conformers and spins. It sought the path from random guesses with the bonds half made, and by drawing the free molecules together, and followed each saddle down on both sides. Isomers of one complex are taken to interconvert freely.", "structures": "The lowest few forms of each molecule and the lowest path's saddles were relaxed in ωB97X-D3(BJ), in def2-TZVP with def2-SVP on C and H. So were that path's intermediates, and the reactants' complex and the deepest one where the potential binds them by over 34 kJ/mol, in one whole spin. That functional also gave the harmonic vibrations (by finite differences), the dipoles, the Mayer bond orders and the Hirshfeld charges, whose free atoms are spherical, spin-restricted Hartree–Fock ones.", "energies": "Single points on those structures in def2-TZVPD, with no counterpoise correction. ωB97M-V is the main method, and each molecule has the spin that is lowest in it. Open shells are unrestricted, and so is a singlet saddle, pair's complex or molecule with a partly filled d shell, where ωB97X-D3(BJ) finds that lower. Those states were tested for stability only in that functional, from which the others start. The d⁰ molecules of Cr, Ru and Os were tested too, unless a doubt says otherwise, but are taken as open shells only where all four functionals prefer that by 8 kJ/mol or more, since exact exchange favours it. Other singlet molecules are restricted and untested. r²SCAN has no exact exchange, and usually puts barriers too low. Spin–orbit coupling is left out, but for the levels of free O, OH and halogen atoms, which are from separate first-order PBE0 runs in our DFT code.", "CCSD(T)": "On restricted Hartree–Fock orbitals with a frozen core, in def2-TZVPP, plus MP2's change on going to def2-QZVPP. It isn't extrapolated to a complete basis. Transition metals' outer s and p shells, and the d shells of Ga to Br and In to I, are correlated in these valence bases with no counterpoise correction, which overbinds their saddles and complexes (by up to 26 kJ/mol, or 39%, in a few tests in MP2).", "thermal_terms": "Ideal gases at 1 bar, of rigid rotors with unscaled harmonic vibrations, each in one conformer. The entropy of modes under about 100 cm⁻¹ is damped by Grimme's formula. All the methods share these terms.", "rates": "Transition-state theory from the free reactants over each saddle, with Eckart's tunnelling. That is in series with their meeting, as hard spheres 5 Å across, and with the products' parting, by detailed balance with such a meeting (or for a single product, with its falling apart at kT/h). They're forward rates, in the limit of high pressure, with any complex in a steady state. An error of 10 kJ/mol changes one eightfold at 300 °C. The shared entropies' error can be tenfold too, and isn't in the spread."}, "known_errors": ["Against measurements on small molecules, ωB97M-V missed three of our five marks. Its reaction enthalpies are off by 7 kJ/mol on average (8%) in 27 cases with no transition metal, which passed, and by 20 (24%) in 14 with one, which missed. Its 16 rates of abstraction are off threefold on average, which passed. Its 12 other rates are off twentyfold, and their changes between like cases by 106%, which missed. The worst are its only two of transition metals: Ti(NMe2)4 with NH3 is ten million times too slow, for no known reason, and Fe(CO)4 with H2, which changes spin, 20,000 times too fast. Its 20 activation energies are off by 7 kJ/mol (42%), which missed. In that order CCSD(T), which lacks that Ti case, is off by 6%, 16%, elevenfold, eightfold and 21%. Four more cases have no calculated rate. Nearly all the rates are of silanes and germanes, and none is of Mo, W, Ru, Rh or Ir, nor of an exchange between centres, a silylation, an addition to an oxo or a transfer of O.", "In 47 random cases with a rate, most of them small, a separate search from other random starts gave one over ten times higher in 1 (2%), by 300,000 times, and over ten times lower in 2.", "DFT refines only the potential's lowest saddle for a stage, unless that fails. "], "molecules": {"VOCl3": {"spin": "singlet", "charges_e": ["V +0.45"], "dipole_D": 0.34, "symmetry_number": 3}, "SiH4": {"spin": "singlet", "reacting_bonds": ["Si–H 1.48 Å, order 0.96"], "charges_e": ["Si +0.29"], "dipole_D": 0.0, "symmetry_number": 12}, "VH(SiH3O)Cl3": {"spin": "singlet", "reacting_bonds": ["V–H 1.54 Å, order 0.87", "Si–O 1.68 Å, order 0.91"], "charges_e": ["V +0.40", "Si +0.43"], "dipole_D": 2.57, "symmetry_number": 1}}, "the_parted_bond_in_the_product": "Si–H 4.01 Å, order 0.00", "reaction_enthalpy_at_298_K_kJ_mol": {"ωB97M-V": 2.1, "PW6B95-D3(BJ)": 6.0, "PBE0-D3(BJ)": 7.7, "r²SCAN-D4": 19.8, "CCSD(T)": 18.1, "range": "17.7 kJ/mol, 165% of their mean size", "signs": "agree"}, "of_which_zero_point_kJ_mol": 7.6, "reaction_entropy_at_298_K_J_mol_K": -122.0, "ωB97M-V_reaction_free_energy_at_1_bar_kJ_mol": {"100 °C": 48.3, "200 °C": 61.3, "300 °C": 74.3, "400 °C": 87.1}, "paths": [{"whole_spin": "singlet", "tries": 192, "path": "The lowest found. A lower one may exist.", "stages": [{"saddle_between": "the reactants' complex and the product, by descents in DFT", "imaginary_mode_cm-1": "466i", "enthalpy_over_the_free_reactants_at_298_K_kJ_mol": {"ωB97M-V": 105.9, "PW6B95-D3(BJ)": 96.6, "PBE0-D3(BJ)": 95.4, "r²SCAN-D4": 98.9, "CCSD(T)": 111.1, "range": "15.7 kJ/mol, 15% of their mean size", "signs": "agree"}, "of_which_zero_point_kJ_mol": 6.2, "entropy_at_298_K_J_mol_K": -138.7, "parting": ["Si–H 1.83 Å, order 0.29"], "forming": ["V–H 1.64 Å, order 0.63", "Si–O 1.95 Å, order 0.55"], "other_bonds_between_the_two": ["V–Si 2.67 Å, order 0.27"], "charge_on_the_first_reactants_atoms_e": -0.17, "structure_Å": "V 0.00 0.00 0.00; Cl 1.67 1.10 0.86; Cl -1.82 -0.96 0.78; Cl 1.05 -1.84 -0.45; O -0.55 0.89 -1.22; Si -1.69 2.06 -0.15; H -0.91 3.27 -0.46; H -0.67 1.09 1.02; H -2.32 2.22 1.19; H -2.80 1.74 -1.07"}]}], "rates": {"°C": [100, 200, 300, 400], "log10_rate_constant_cm3_per_molecule_and_s": {"ωB97M-V": [-28.5, -25.2, -23.1, -21.6], "PW6B95-D3(BJ)": [-27.2, -24.2, -22.3, -20.8], "PBE0-D3(BJ)": [-27.0, -24.1, -22.1, -20.8], "r²SCAN-D4": [-27.5, -24.5, -22.5, -21.0], "CCSD(T)": [-29.2, -25.8, -23.6, -22.0], "range": [2.2, 1.7, 1.5, 1.2]}, "ωB97M-V_log10_chance_per_collision": [-19.1, -15.9, -13.8, -12.3], "ωB97M-V_limited_at_300_°C_by": "a saddle", "ωB97M-V_tunnelling_factor_at_the_highest_saddle": [1.2, 1.1, 1.1, 1.0]}, "doubts": ["A single product has to lose its energy in collisions, so at a reactor's low pressure the rate can be far lower, or the product may fall apart in another way."], "run_times": ["search over shapes, conformers and spins, with the learned potential OrbMol-v2, 3 runs (5 to 10 atoms): 13 to 33 s each on 4 vCPUs (AMD EPYC, Intel Xeon).", "ωB97X-D3(BJ) relaxations and vibrations, and single points in four functionals, in PySCF, 2 runs (5 to 10 atoms): 162 to 1,343 s each on 8 vCPUs (AMD EPYC).", "ωB97X-D3(BJ) relaxations and vibrations, and single points in four functionals, in PySCF (5 atoms): 24 s on 4 vCPUs (AMD EPYC).", "search for a reaction's path, with the learned potential OrbMol-v2, 2 runs (10 atoms): 150 to 402 s each on 16 vCPUs (AMD EPYC).", "ωB97X-D3(BJ) saddle search and vibrations, and single points in four functionals, in PySCF (10 atoms): 1,621 s on 8 vCPUs (AMD EPYC).", "CCSD(T) in a triple-zeta basis, and MP2 in that and a quadruple-zeta one, in PySCF, 2 runs (10 atoms): 1,433 to 1,662 s each on 16 vCPUs (AMD EPYC, Intel Xeon).", "CCSD(T) in a triple-zeta basis, and MP2 in that and a quadruple-zeta one, in PySCF (5 atoms): 396 s on 8 vCPUs (AMD EPYC).", "CCSD(T) in a triple-zeta basis, and MP2 in that and a quadruple-zeta one, in PySCF (5 atoms): 38 s on 4 vCPUs (AMD EPYC)."]}